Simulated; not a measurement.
{"formula": "Fr2Na3H5", "space_group": "C2/m", "property": "Bader charges", "method": {"name": "r²SCAN, with Bader's analysis of the density", "program": "our DFT code", "known_error": "In our tests on over 100 crystals, our DFT code's and VASP's mean charges of an element differed by 0.01 e in the median, and by about 0.3 e at most, in perchlorates, where our DFT code's match a calculation with all the electrons."}, "notes": ["A Bader charge is not an oxidation state: in a salt it's usually smaller, and in an alloy it also counts how the atoms share the space.", "Our own script averages the atoms' charges, and gives any maximum of the density on a bond between two like atoms of a non-metal or metalloid to those atoms.", "The values leave out spin–orbit coupling.", "The remaining notes are on the crystal's structure and ground state.", "Nearly all the compounds of Fr from which the hull is built are copies of like elements' compounds, so a missing competing phase is likelier than usual.", "The gap in r²SCAN is typically 20 to 30% too narrow, by our tests."], "structure": {"cell": {"a": 13.862, "b": 4.022, "c": 9.049, "beta": 116.57}, "sites": [["Fr", "4i", 0.1874, 0, 0.7411], ["Na", "2a", 0, 0, 0], ["Na", "4i", 0.4401, 0, 0.6885], ["H", "2d", 0, 0.5, 0.5], ["H", "4i", 0.1292, 0, 0.2949], ["H", "4i", 0.4097, 0, 0.0692]], "relaxed_in": "r²SCAN", "starting_structure": "a guess, made by putting other elements into another crystal's structure, with its cell estimated from like compounds, by learned potentials and a fit to DFT's volumes"}, "values": {"mean_charges_e": {"Fr": 0.75, "Na": 0.82, "H": -0.79}, "mean_basin_volumes_Å3": {"Fr": 45.2, "Na": 10.9, "H": 20.5}}, "ground_state": {"method": "r²SCAN", "program": "our DFT code", "energy_above_hull_meV_per_atom": 37, "magnetic_order": "none"}, "run_times": {"this_property": ["Our DFT code, r²SCAN single point with Bader charges (10 atoms, 189 k-points): 26 s on 4 vCPUs (Intel Xeon)."]}}